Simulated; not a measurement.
{"formula": "Lu5Y3O12", "space_group": "I2_12_12_1", "property": "phonon spectrum", "method": {"name": "harmonic phonons by finite displacements in r²SCAN", "program": "The DFT code for the forces and phonopy 4.13 for the interpolation, with our own scripts for the force constants and sums", "known_error": "In our tests of r²SCAN on insulators without moments, the highest optical frequency at Γ, without any longitudinal shift, was typically 1.3% from the measured one (91 crystals) and the entropy at 298 K 1.2% (62), with nine in ten within about 6 and 4%, but one soft polar mode was 30% too low."}, "notes": ["The force constants are from frozen waves at 5 distinct wavevectors, on a superlattice that is at least 18 Å across.", "The LO–TO splitting is from Born charges and ε∞ found by perturbation theory with r²SCAN.", "The optical frequencies at Γ are without the shift of the longitudinal modes.", "The sums over the modes are given whether or not the crystal survives to each temperature, and leave out anharmonicity and thermal expansion.", "An instability between the calculated wavevectors could be missed, as could a weak one to a uniform strain.", "The Debye temperature is that of a Debye spectrum with the same mean frequency, and can lie far from the usual one, which rests on the sound waves.", "The dispersion's lines are in the reciprocal axes of the conventional cell, and run from Γ up to the wave that doubles the primitive cell. A point with * is interpolated, which is least sure for the lowest branches, and can make a real mode imaginary. At ζ = 0 the longitudinal modes have their shift for that direction. Only the lowest and the highest modes are listed, and … stands for the rest.", "Wavevectors q are in the reciprocal axes of the conventional cell.", "The remaining notes are on the crystal's structure and ground state.", "The gap in r²SCAN is typically 20 to 30% too narrow, by our tests."], "values": {"has_imaginary_modes": false, "highest_frequency_cm-1": 621, "optical_frequencies_at_gamma_cm-1": [97, 97, 98, 100, 100, 100, 102, 103, 105, 105, 108, 110, 121, 126, 127, 132, 133, 133, 136, 136, 140, 141, 142, 144, 147, 163, 164, 164, 166, 168, 173, 174, 190, 194, 200, 201, 204, 217, 220, 220, 235, 235, 251, 257, 261, 280, 284, 289, 309, 310, 312, 315, 317, 321, 322, 323, 325, 325, 329, 332, 333, 335, 337, 355, 355, 356, 356, 358, 358, 360, 366, 368, 372, 375, 376, 385, 388, 389, 389, 393, 402, 408, 408, 409, 410, 419, 420, 422, 437, 443, 444, 445, 453, 470, 474, 474, 482, 483, 484, 501, 503, 504, 522, 535, 538, 541, 567, 568, 571, 577, 585, 587, 598, 600, 602, 605, 605], "highest_longitudinal_frequency_at_gamma_cm-1": 621, "frequencies_at_zone_boundary_cm-1": {"q = (0, 1/2, 1/2)": [57, 61, 69, 73, 85, 89, 97, 98, 101, 102, 103, 106, 111, 113, 113, 119, 120, 123, 125, 127, 129, 131, 133, 134, 140, 140, 147, 149, 152, 154, 157, 160, 168, 176, 187, 190, 192, 194, 204, 213, 227, 227, 232, 237, 243, 246, 250, 255, 280, 284, 290, 294, 298, 302, 305, 309, 315, 316, 325, 325, 331, 333, 336, 337, 338, 338, 348, 350, 360, 361, 362, 364, 370, 372, 382, 382, 384, 386, 388, 389, 396, 397, 400, 401, 408, 408, 414, 415, 416, 418, 425, 426, 451, 451, 466, 467, 476, 479, 484, 484, 494, 494, 497, 499, 526, 528, 540, 543, 562, 562, 573, 574, 585, 586, 589, 592, 605, 607, 613, 616], "q = (1/2, 0, 1/2)": [59, 59, 70, 71, 86, 87, 98, 100, 101, 102, 104, 104, 114, 114, 115, 116, 120, 122, 127, 128, 128, 131, 132, 133, 140, 142, 144, 145, 151, 156, 156, 163, 168, 177, 179, 189, 193, 199, 204, 214, 223, 231, 233, 236, 243, 247, 250, 251, 279, 280, 292, 295, 299, 300, 308, 309, 313, 316, 322, 324, 332, 333, 336, 337, 340, 341, 352, 353, 360, 360, 364, 364, 369, 371, 381, 381, 383, 386, 387, 390, 396, 398, 400, 400, 408, 408, 411, 414, 415, 416, 425, 427, 450, 452, 467, 468, 475, 476, 482, 484, 495, 496, 497, 499, 528, 528, 541, 542, 562, 563, 575, 575, 584, 585, 589, 592, 607, 607, 613, 613], "q = (1/2, 1/2, 0)": [59, 59, 71, 72, 86, 87, 98, 99, 101, 103, 105, 107, 111, 112, 114, 115, 122, 122, 125, 126, 130, 130, 133, 135, 136, 139, 140, 142, 153, 154, 158, 170, 172, 182, 186, 189, 189, 196, 202, 215, 223, 223, 231, 232, 247, 247, 251, 255, 280, 285, 289, 292, 303, 303, 305, 305, 314, 316, 321, 324, 330, 334, 337, 337, 341, 342, 353, 353, 358, 360, 363, 364, 369, 370, 379, 380, 385, 385, 387, 389, 396, 396, 399, 401, 408, 410, 413, 414, 418, 420, 426, 426, 450, 451, 467, 468, 475, 477, 481, 483, 495, 495, 498, 499, 527, 529, 541, 544, 560, 562, 575, 576, 583, 588, 589, 590, 607, 608, 614, 614], "q = (0, 0, 1)": [82, 84, 84, 85, 86, 90, 92, 93, 95, 95, 96, 96, 99, 100, 101, 112, 113, 115, 116, 117, 136, 137, 139, 140, 141, 149, 150, 156, 161, 164, 165, 169, 169, 178, 182, 187, 191, 193, 200, 215, 217, 221, 223, 227, 246, 249, 256, 258, 266, 282, 286, 287, 292, 295, 307, 310, 312, 312, 318, 319, 328, 329, 334, 334, 334, 337, 341, 352, 354, 357, 369, 370, 372, 376, 381, 382, 383, 383, 385, 393, 398, 400, 400, 404, 406, 407, 418, 420, 421, 428, 428, 430, 441, 444, 462, 465, 482, 484, 485, 492, 494, 494, 496, 500, 518, 522, 524, 567, 569, 570, 571, 580, 581, 581, 592, 594, 600, 613, 614, 618]}, "dispersion_cm-1": {"(ζ, 0, 0)": {"ζ = 0": [0, 0, 0, 97, 97, 98, 100, 100, 100, 102, 103, 105, 105, 108, 110, 121, 126, 127, 132, "…", 600, 602, 605, 605, 617], "ζ = 1/2*": [48, 50, 84, 88, 89, 91, 95, 96, 98, 100, 102, 104, 106, 107, 110, "…", 599, 601, 608, 614, 615], "ζ = 1": [82, 84, 84, 85, 86, 90, 92, 93, 95, 95, 96, 96, 99, 100, 101, "…", 594, 600, 613, 614, 618]}, "(0, ζ, 0)": {"ζ = 0": [0, 0, 0, 97, 97, 98, 99, 100, 100, 102, 103, 105, 105, 108, 110, 121, 126, 127, "…", 600, 602, 605, 605, 621], "ζ = 1/2*": [48, 50, 84, 89, 90, 90, 92, 97, 97, 101, 101, 104, 106, 109, 112, 115, "…", 597, 602, 607, 613, 619], "ζ = 1": [82, 84, 84, 85, 86, 90, 92, 93, 95, 95, 96, 96, 99, 100, 101, "…", 594, 600, 613, 614, 618]}, "(0, 0, ζ)": {"ζ = 0": [0, 0, 0, 97, 97, 98, 99, 100, 100, 102, 103, 105, 105, 108, 110, 121, 126, 127, "…", 600, 602, 605, 605, 621], "ζ = 1/2*": [49, 50, 84, 89, 89, 91, 95, 96, 98, 99, 102, 104, 108, 108, 112, "…", 598, 599, 610, 613, 618], "ζ = 1": [82, 84, 84, 85, 86, 90, 92, 93, 95, 95, 96, 96, 99, 100, 101, "…", 594, 600, 613, 614, 618]}}, "density_of_states": {"bin_width_cm-1": 40, "percent_of_modes": [0, 3, 11, 11, 7, 5, 4, 8, 9, 11, 8, 5, 5, 4, 6, 3]}, "mean_frequency_cm-1": 316, "mean_frequency_by_element_cm-1": {"Lu": 142, "Y": 200, "O": 417}, "debye_temperature_of_the_mean_frequency_K": 605, "widest_gap_cm-1": 14, "branch_groups": [{"branches": 104, "range_cm-1": [0, 504], "kinetic_energy_percent": {"O": 54, "Lu": 29, "Y": 17}}, {"branches": 16, "range_cm-1": [518, 621], "kinetic_energy_percent": {"O": 97}}], "zero_point_energy_meV_per_atom": 58.7, "vibrational_free_energy_meV_per_atom": {"50 K": 58, "100 K": 57, "200 K": 47, "298 K": 29, "600 K": -64, "1000 K": -244}, "vibrational_entropy_J_per_K_mol_atoms": {"50 K": 1.4, "100 K": 5.3, "200 K": 13.9, "298 K": 21.2, "600 K": 36.7, "1000 K": 49.0}, "isochoric_heat_capacity_J_per_K_mol_atoms": {"50 K": 3.3, "100 K": 8.5, "200 K": 16.4, "298 K": 20.1, "600 K": 23.5, "1000 K": 24.4}, "isochoric_specific_heat_at_298_K_J_per_g_K": 0.302, "mean_on_site_force_constant_N_per_m": {"Lu": 261, "Y": 250, "O": 175}, "rms_displacement_along_one_axis_at_298_K_Å": {"Lu": 0.06, "Y": 0.064, "O": 0.073}, "rms_displacement_along_one_axis_at_0_K_Å": {"Lu": 0.028, "Y": 0.034, "O": 0.053}, "rms_displacement_by_axis_at_298_K_Å": {"Lu": {"a": 0.06, "b": 0.06, "c": 0.06}, "Y": {"a": 0.063, "b": 0.063, "c": 0.064}, "O": {"a": 0.073, "b": 0.073, "c": 0.073}}}, "structure": {"cell": {"a": 10.451, "b": 10.452, "c": 10.448}, "sites": [["Lu", "4a", 0.2169, 0, 0.25], ["Lu", "4a", 0.7183, 0, 0.25], ["Lu", "4b", 0.25, 0.7181, 0], ["Lu", "4c", 0, 0.25, 0.2828], ["Lu", "4c", 0, 0.25, 0.7809], ["Y", "4b", 0.25, 0.2187, 0], ["Y", "8d", -0.0003, 0.4983, 0.501], ["O", "8d", 0.0966, 0.141, 0.1317], ["O", "8d", 0.1002, 0.3556, 0.6301], ["O", "8d", 0.1302, 0.0993, 0.8552], ["O", "8d", 0.1306, 0.4003, 0.357], ["O", "8d", 0.1412, 0.3717, 0.8986], ["O", "8d", 0.1436, 0.1307, 0.4006]], "relaxed_in": "r²SCAN", "starting_structure": "a guess, made by putting other elements into another crystal's structure, and relaxing or resizing it with learned potentials"}, "ground_state": {"method": "r²SCAN", "program": "dft", "energy_above_hull_meV_per_atom": 2, "magnetic_order": "none"}, "notes_on_the_results": {"notes": ["The zone's boundary is listed only where a wave doubles the cell. The softest mode there has 77% of its kinetic energy on Lu, 13% on Y and 10% on O. Lu moves furthest."]}, "run_times": {"this_property": ["r²SCAN single point (40 atoms, 32 k-points): 68 s on 4 vCPUs (AMD EPYC).", "r²SCAN single point, 276 runs: from 19 s (40 atoms, 32 k-points) to 91 s (80 atoms, 16 k-points) on 16 vCPUs (AMD EPYC), summing to 3.8 h.", "r²SCAN DFPT permittivity and Born charges with their ground state (40 atoms, 3×3×3 k-mesh, further k-points of its own for the field's response): 65 s on 16 vCPUs (AMD EPYC).", "phonopy, phonon spectrum and thermal properties from given force constants (40 atoms): 9 s on 4 vCPUs (AMD EPYC).", "phonopy, phonon density of states from given force constants (40 atoms): 4 s on 4 vCPUs (AMD EPYC).", "phonopy, phonon dispersion from given force constants (40 atoms): 2 s on 4 vCPUs (AMD EPYC).", "Together these used 61 vCPU-hours."]}}